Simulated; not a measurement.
{"formula": "Y2MnN3", "space_group": "Immm", "property": "orbital make-up of the electronic states", "method": {"name": "r²SCAN, with Löwdin's projections of the states", "program": "our DFT code", "known_error": "In our tests on 61 crystals, our DFT code and VASP agreed within 0.05 eV on a centre and 1 point on a share nine times in ten, but another choice of orbitals often changes a share by 10 to 60% of itself, and typically moves a centre by 0.1 eV, or by 0.3 for an early metal's d and 0.7 for a metal's p."}, "notes": ["Our DFT code projects the states on free atoms' orbitals, made orthogonal by Löwdin's method, and our own script averages over energy, so counts and shares are approximate.", "A shell's centre is the mean energy of the middle 80% of its filled states, over all its element's atoms, and its marks are the means around their 10% and 90% points. Its count includes its share of the bonds, so a formally empty shell has one too.", "What a shell has below the lowest energy that is counted, as in the 2s bands of N, O and F, is left out, so its count can be short.", "Energies are from the valence-band top, and states are counted down to −12 eV. A shell may have gaps between its marks, so its centre is a mean and needn't be a level. Weight in a distant band can pull a mark far out, and the centre too.", "The shares of the highest filled and the lowest empty state are means over any states that are degenerate with them. Those within 0.3 eV can differ, since a flatter band nearby can outweigh that state.", "The rest of the states lies in shells that aren't named, such as most elements' outer s, or in no orbital, as between the atoms. Most metals' empty p shells aren't projected on, so their neighbours' counts and shares take in part of that weight.", "The d shell of Y is wide enough to take in part of the neighbours' states, so its weight in the filled states can be too high.", "The remaining notes are on the crystal's structure and ground state.", "r²SCAN can choose the wrong magnetic order, or give one to a crystal that really has none."], "caution": "The crystal's structure or ground state is in some doubt; see the notes after the results.", "values": {"filled_shells": {"Y 4d": {"electrons_per_atom": 1.5, "centre_eV": -2.63, "lower_mark_eV": -4.6, "upper_mark_eV": -1.0}, "Mn 3d": {"electrons_per_atom": 5.2, "centre_eV": -3.24, "lower_mark_eV": -5.1, "upper_mark_eV": -1.0}, "N 2p": {"electrons_per_atom": 4.2, "centre_eV": -2.62, "lower_mark_eV": -4.8, "upper_mark_eV": -0.7}}, "shares_within_0.3_eV_of_the_valence_band_top_percent": {"N 2p": 76, "Mn 3d": 16, "Y 4d": 5, "the rest": 3}, "shares_within_0.3_eV_of_the_conduction_band_bottom_percent": {"Mn 3d": 49, "N 2p": 20, "Y 4d": 18, "the rest": 13}, "shares_of_the_highest_filled_state_percent": {"N 2p": 79, "Mn 3d": 16, "Y 4d": 2, "the rest": 2}, "shares_of_the_lowest_empty_state_percent": {"Mn 3d": 60, "Y 4d": 18, "N 2p": 9, "the rest": 13}}, "structure": {"cell": {"a": 3.322, "b": 3.743, "c": 12.404}, "sites": [["Y", "4i", 0, 0, 0.3484], ["Mn", "2a", 0, 0, 0], ["N", "2d", 0.5, 0, 0.5], ["N", "4i", 0, 0, 0.1618]], "relaxed_in": "r²SCAN", "starting_structure": "a guess, made by putting other elements into another crystal's structure, and relaxing or resizing it with learned potentials"}, "ground_state": {"method": "r²SCAN", "program": "our DFT code", "energy_above_hull_meV_per_atom": 28, "magnetic_order": "antiferromagnetic"}, "notes_on_the_results": {"notes": ["The remaining notes are on the crystal's structure and ground state.", "Calculated moments can open a gap as narrow as this crystal's in one that is really a metal, as r²SCAN's do in TaSe₂, though a real gap may also be wider."]}, "run_times": {"this_property": ["Our DFT code, r²SCAN single point with density of states (12 atoms, 294 k-points, 1,584-point k-mesh for the density of states, spin-polarised): 37 s on 16 vCPUs (AMD EPYC)."]}}